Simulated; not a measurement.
{"material": "Pm-3m SmRh(100) on C2/m Y₂Si₂O₇(110)", "family": "metals on semiconductors and insulators", "design": {"substrate": "Y2Si2O7", "film": "SmRh", "fit": 1}, "method": "One abrupt interface between two stoichiometric slabs in vacuum, at 0 K, with the film strained to the substrate. Indices are on the axes of each space group's standard setting. Each crystal was relaxed beforehand in r²SCAN+rVV10 in VASP. The learned potential PET-MAD ranked its faces and endings, and with D3 chose the arrangement, and but for magnetic metals and some other magnets set the film's thinning and inner displacements and each slab's far face, which DFT holds as they are. r²SCAN+rVV10 in our DFT code (PAW, 480 eV, dipole correction) relaxed up to 6 Å on each side of the interface, and the same atoms of each slab alone, for up to three pairs of endings. The values are those of the pair with the highest work of separation less the cost of its two cuts, which is the potential's less what the bare slabs gain in DFT. Band edges are those of the unstrained bulk crystals in HSE06, plus any spin–orbit shift from r²SCAN in VASP, lined up by the atoms' potentials in each slab's middle, and followed to the interface along any field there.", "check_against_measurements": {"summary": "The barriers were compared with published measurements on 249 pairs, whatever face was measured and with a pair's two barriers related by its measured gap, and were 0.45 eV off for electrons and 0.53 for holes (root mean square), with the largest misses on wide gaps. Their differences between two substrates under one metal beat predicting none, though for electrons only narrowly without the gaps of over 5 eV, but those between two metals on one substrate didn't: they were 0.44 eV off against 0.38, though 70% of those measured at 0.2 eV or more had the right sign. The works were compared with those of 62 pairs, mostly from liquid drops on ceramics or glass and then raised by 28% (the median by which the solid metals' calculated surface energies exceed their liquids' measured surface tensions), and were 0.76 J/m² too high on average, most of all on nitrides, SiC and diamond, and their differences were worse than predicting none (1.04 against 0.54 J/m²). The dipole is unchecked. Where two metals' barriers were calculated to differ by 0.65 eV or more, the measured difference was typically a third of that, so a ranking of metals is the calculation's, and may not hold in real contacts. The 25 electron barriers that were calculated at 0.6 eV or less, with 1.5 eV or more for holes, were 0.5 eV too low on average. About a fifth of the library was added after this comparison: most of its magnets, ordered alloys and semimetals, every crystal of over 24 atoms, and those with Pr, Nd or a noble gas. Eleven electron barriers with those metals, seven of them Cr's, were then 0.77 eV off, or 0.43 without Cr on BN, which was 2.2 eV too low. Three more were stopped unfinished.", "properties": {"electron barrier": {"bar": "missed, with an error in a change of substrate of 0.63 eV, against a bar of 0.40 and 1.31 for predicting no change", "least_change_taken_as_resolved": "0.65 eV"}, "hole barrier": {"bar": "missed, with an error in a change of substrate of 0.80 eV, against a bar of 0.40 and 1.71 for predicting no change", "least_change_taken_as_resolved": "0.8 eV"}}, "failed": {"a barrier's change between two metals on one substrate": "an error of 0.44 eV, against a bar of 0.40 and 0.38 for predicting no change", "work of separation": "an error in a change of 1.04 J/m², against a bar of 0.45 and 0.54 for predicting no change"}}, "known_limit": "Against measurements of liquid metals on crystals with a gap, this method's works of separation did worse than predicting no change. They are those of ideal, clean faces, and can be many times the measured ones, above all on diamond, SiC and nitrides. Where our DFT code holds a lanthanide's 4f shell in the core, it uses pslibrary's PAW files with an added f projector. That projector was set by agreement with VASP, so a repeat in VASP isn't wholly independent.", "warnings": ["The 4f electrons of Sm are held in the core, as for a trivalent atom, by pslibrary's PAW files with an added f projector that was set by agreement with VASP.", "Nothing tests how far the two crystals would react in time, or whether this interface could be grown. Other faces, endings or oxygen contents can give very different values."], "substrate": {"formula": "Y2Si2O7", "space_group": "C2/m", "lattice_lengths_A": [6.876, 8.965, 4.718], "face": "(110)", "cells_in_the_ending": 1, "outer_planes_before_relaxing": "O₂, Y at 0.4 Å, Si at 0.9 Å, O at 1.6 Å", "on_the_relaxed_bare_face": "each element's outermost atom lies at a depth of 0.0 Å for O, 0.6 Å for Y and 0.9 Å for Si", "hse06_gap_eV": 6.62, "r2scan_rvv10_gap_without_spin_orbit_coupling_eV": 5.37, "spin_orbit_coupling_included": true, "bare_ionisation_energy_eV": 7.84, "bare_electron_affinity_eV": 1.22}, "film": {"formula": "SmRh", "space_group": "Pm-3m", "lattice_lengths_A": [3.468, 3.468, 3.468], "face": "(100)", "cells_in_the_ending": 1, "outer_planes_before_relaxing": "Rh, Sm at 1.7 Å", "on_the_relaxed_bare_face": "each element's outermost atom lies at a depth of 0.0 Å for Rh and 1.4 Å for Sm", "note": "The lattice lengths are the unstrained crystal's, and the bare levels the strained film's.", "bare_work_function_eV": 4.39}, "fit": "7 cells of SmRh(100) on 3 of Y₂Si₂O₇(110), with [011] along [001], in 79.3 Å² and 188 atoms; the film is strained by −1.8% and −4.1% in the plane and +2.8% along its normal", "values": {"electron_barrier_eV": 2.36, "hole_barrier_eV": 4.26, "work_of_separation_J_per_m2": 1.43, "shortest_distance_across_A": 2.09, "interface_dipole_eV": 0.81}, "standard_errors": {"work_of_separation_J_per_m2": 0.02, "electron_barrier_eV": 0.66, "hole_barrier_eV": 0.66, "interface_dipole_eV": 0.34, "shortest_distance_across_A": 0.16}, "definitions": {"electron_barrier_eV": "The substrate's conduction edge less the Fermi level.", "hole_barrier_eV": "The Fermi level less the substrate's valence edge.", "work_of_separation_J_per_m2": "The energy to part the interface into two relaxed slabs, with the film still strained.", "shortest_distance_across_A": "The shortest distance between an atom of the substrate and one of the film.", "interface_dipole_eV": "How far joining raises the film's levels against the substrate's, from where a common vacuum level puts them.", "standard_errors": "Rough allowances for tied endings, a field in a slab, charge in r²SCAN's bands or a semimetal's gap on the k-mesh. They aren't statistical, and leave out the method's own error."}, "search": ["the learned potential PET-MAD, with D3's dispersion, relaxed 32 placings of 2 pairs of endings, and has a work of separation of 1.44 J/m² for this one", "Y₂Si₂O₇ ends, before relaxing and in one cell of its face, in O₂, Y at 0.4 Å, Si at 0.9 Å, O at 1.6 Å", "SmRh ends, before relaxing and in one cell of its face, in Rh, Sm at 1.7 Å", "the potential has no spin, and was given Y in place of Sm"], "other_endings": ["in the same DFT with SmRh ending in Sm, Rh at 1.7 Å, which ranks 0.02 J/m² behind: electron barrier 1.03 eV, hole barrier 5.59 eV, dipole +1.50 eV and work of separation 1.38 J/m², with a bare work function of 3.75 eV for SmRh and Sm–O nearest across (its joined cell's furthest atom, of O, moved 0.29 Å)", "another pair of endings ties with the first, in this ranking or in the potential's alone, so its values could have come first"], "bonding": "shortest distance across 2.09 Å (Rh–O, the film's atom first); contacts within 1.17 times their covalent radii and 0.7 Å of both atoms' shortest: Rh–O 8.8 per nm² at 2.09–2.41 Å, Rh–Y 1.3 per nm² at 3.05 Å, Sm–Y 1.3 per nm² at 3.73 Å", "structure": {"cell_A": [[4.718, 0.0, 0.0], [-2.098, 16.817, 0.0], [0.0, 0.0, 48.0]], "symbols": "O O Y Si O O O Si Y O O O O Y Si O O O Si Y O O O O Y Si O O O Si Y O O O O Y Si O O O Si Y O O O O Y Si O O O Si Y O O O O Y Si O O O Si Y O O O O Y Si O O O Si Y O O O O Y Si O O O Si Y O O O O Y Si O O O Si Y O O O O Y Si O O O Si Y O O O O Y Si O O O Si Y O O O O Y Si O O O Si Y O O Sm Rh Sm Rh Sm Rh Sm Rh Sm Rh Sm Rh Sm Rh Sm Rh Sm Rh Sm Rh Sm Rh Sm Rh Sm Rh Sm Rh Sm Rh Sm Rh Sm Rh Sm Rh Sm Rh Sm Rh Sm Rh Sm Rh Sm Rh Sm Rh Sm Rh Sm Rh Sm Rh Sm Rh", "substrate_atoms": 132, "positions_from_the_learned_potential_A": [[2.84, 0.4, 7.27], [4.33, 2.73, 7.01], [1.14, 4.12, 7.62], [3.5, 1.7, 7.95], [2.37, 2.68, 8.68], [4.45, 1.18, 9.21], [0.44, 4.53, 9.62], [0.26, 0.11, 10.33], [1.89, 3.09, 10.82], [3.04, 5.03, 11.12], [1.18, 1.02, 11.33], [3.34, 2.36, 12.47], [0.75, 4.02, 12.5], [2.62, 0.29, 12.9], [4.26, 3.36, 13.37], [3.34, 4.51, 14.08], [0.26, 2.48, 14.55], [1.9, 0.45, 15.01], [0.98, 1.6, 15.72], [2.62, 4.67, 16.19], [4.49, 0.94, 16.59], [1.9, 2.6, 16.62], [4.04, 3.93, 17.85], [1.45, 5.58, 17.88], [3.32, 1.85, 18.28], [0.25, 4.93, 18.76], [0.02, 0.46, 19.46], [0.96, 4.04, 19.93], [2.6, 2.02, 20.4], [1.68, 3.16, 21.1], [4.02, 0.63, 21.58], [0.48, 2.51, 21.98], [2.6, 4.16, 22.01], [0.03, 5.51, 23.12], [2.87, 1.54, 23.38], [4.06, 3.44, 23.68], [1.62, 0.88, 24.19], [0.73, 2.03, 24.94], [1.42, 5.25, 25.18], [3.5, 3.84, 25.86], [2.34, 4.82, 26.47], [-0.04, 2.37, 27.05], [1.45, 3.9, 27.48], [4.03, 0.29, 27.23], [2.14, 6.01, 7.27], [3.63, 8.33, 7.01], [0.44, 9.73, 7.62], [2.8, 7.31, 7.95], [1.67, 8.29, 8.68], [3.75, 6.79, 9.21], [-0.26, 10.13, 9.62], [-0.44, 5.72, 10.33], [1.19, 8.7, 10.82], [2.34, 10.64, 11.12], [0.48, 6.63, 11.33], [2.64, 7.97, 12.47], [0.05, 9.62, 12.5], [1.92, 5.89, 12.9], [3.57, 8.97, 13.37], [2.64, 10.11, 14.08], [-0.44, 8.09, 14.55], [1.2, 6.06, 15.01], [0.28, 7.2, 15.72], [1.92, 10.28, 16.19], [3.79, 6.55, 16.59], [1.2, 8.2, 16.62], [3.34, 9.53, 17.85], [0.75, 11.19, 17.88], [2.62, 7.45, 18.28], [-0.45, 10.53, 18.76], [-0.68, 6.07, 19.46], [0.26, 9.65, 19.93], [1.9, 7.62, 20.4], [0.98, 8.77, 21.1], [3.32, 6.24, 21.58], [-0.22, 8.11, 21.98], [1.9, 9.77, 22.01], [-0.68, 11.11, 23.2], [2.2, 7.09, 23.38], [3.35, 9.02, 23.65], [0.94, 6.41, 24.12], [0.08, 7.57, 24.88], [0.91, 11.0, 25.21], [2.88, 9.37, 25.82], [1.79, 10.41, 26.45], [-0.59, 7.95, 26.95], [0.82, 9.53, 27.37], [2.84, 6.2, 27.16], [1.44, 11.61, 7.27], [2.93, 13.94, 7.01], [-0.26, 15.34, 7.62], [2.1, 12.91, 7.95], [0.97, 13.89, 8.68], [3.05, 12.39, 9.21], [-0.96, 15.74, 9.62], [-1.14, 11.32, 10.33], [0.49, 14.3, 10.82], [1.64, 16.24, 11.12], [-0.22, 12.23, 11.33], [1.94, 13.57, 12.47], [-0.65, 15.23, 12.5], [1.22, 11.5, 12.9], [2.87, 14.57, 13.37], [1.94, 15.72, 14.08], [-1.14, 13.69, 14.55], [0.5, 11.67, 15.01], [-0.42, 12.81, 15.72], [1.22, 15.89, 16.19], [3.1, 12.15, 16.59], [0.5, 13.81, 16.62], [2.64, 15.14, 17.85], [0.05, 16.79, 17.88], [1.92, 13.06, 18.28], [-1.15, 16.14, 18.76], [-1.38, 11.67, 19.46], [-0.44, 15.25, 19.93], [1.2, 13.23, 20.4], [0.28, 14.37, 21.1], [2.62, 11.84, 21.58], [-0.92, 13.72, 21.98], [1.2, 15.37, 22.01], [-1.38, 16.74, 23.22], [1.47, 12.74, 23.32], [2.67, 14.63, 23.61], [0.25, 12.05, 24.14], [-0.63, 13.19, 24.91], [0.13, 16.69, 25.33], [2.13, 14.98, 25.71], [1.09, 16.0, 26.44], [-1.4, 13.62, 26.94], [0.21, 15.0, 27.36], [2.5, 11.64, 27.22], [0.23, 7.14, 40.99], [2.59, 7.14, 39.41], [0.23, 7.15, 37.6], [2.59, 7.15, 35.93], [0.23, 7.15, 34.15], [2.6, 7.14, 32.48], [0.26, 7.1, 30.71], [2.62, 6.94, 29.28], [0.31, 11.95, 40.99], [2.66, 11.95, 39.41], [0.31, 11.95, 37.6], [2.67, 11.95, 35.93], [0.31, 11.95, 34.15], [2.67, 11.95, 32.47], [0.3, 11.97, 30.71], [2.64, 11.9, 29.38], [2.63, 9.55, 40.99], [0.27, 9.55, 39.41], [2.63, 9.55, 37.6], [0.27, 9.55, 35.93], [2.63, 9.55, 34.15], [0.28, 9.54, 32.48], [2.68, 9.49, 30.72], [0.37, 9.53, 29.43], [0.38, 16.75, 40.99], [-1.98, 16.75, 39.41], [0.38, 16.76, 37.6], [-1.98, 16.76, 35.93], [0.38, 16.76, 34.15], [-2.0, 16.76, 32.48], [2.41, 0.01, 30.68], [4.68, 0.03, 29.31], [2.7, 14.35, 40.99], [0.34, 14.35, 39.41], [2.7, 14.36, 37.6], [0.34, 14.36, 35.93], [2.7, 14.36, 34.15], [0.34, 14.37, 32.48], [2.69, 14.38, 30.74], [0.34, 14.46, 29.4], [2.55, 4.74, 40.99], [0.19, 4.74, 39.41], [2.55, 4.75, 37.6], [0.19, 4.75, 35.93], [2.55, 4.75, 34.15], [0.21, 4.75, 32.52], [2.6, 4.72, 30.77], [0.33, 4.65, 29.32], [0.16, 2.34, 40.99], [2.51, 2.34, 39.41], [0.16, 2.34, 37.6], [2.52, 2.34, 35.93], [0.16, 2.34, 34.15], [2.5, 2.33, 32.52], [0.12, 2.34, 30.76], [2.43, 2.51, 29.23]], "relaxed_positions_A": [[2.84, 0.4, 7.27], [4.33, 2.73, 7.01], [1.14, 4.12, 7.62], [3.5, 1.7, 7.95], [2.37, 2.68, 8.68], [4.45, 1.18, 9.21], [0.44, 4.53, 9.62], [0.26, 0.11, 10.33], [1.89, 3.09, 10.82], [3.04, 5.03, 11.12], [1.18, 1.02, 11.33], [3.34, 2.36, 12.47], [0.75, 4.02, 12.5], [2.62, 0.29, 12.9], [4.26, 3.36, 13.37], [3.34, 4.51, 14.08], [0.26, 2.48, 14.55], [1.9, 0.45, 15.01], [0.98, 1.6, 15.72], [2.62, 4.67, 16.19], [4.49, 0.94, 16.59], [1.9, 2.6, 16.62], [4.04, 3.93, 17.85], [1.45, 5.58, 17.88], [3.32, 1.85, 18.28], [0.25, 4.93, 18.76], [0.02, 0.46, 19.46], [0.96, 4.04, 19.93], [2.6, 2.02, 20.4], [1.68, 3.16, 21.1], [4.02, 0.63, 21.58], [0.48, 2.51, 21.98], [2.6, 4.16, 22.01], [0.03, 5.51, 23.08], [2.87, 1.55, 23.35], [4.08, 3.44, 23.69], [1.64, 0.87, 24.17], [0.74, 2.01, 24.93], [1.43, 5.21, 25.1], [3.51, 3.85, 25.85], [2.32, 4.82, 26.42], [-0.06, 2.35, 27.06], [1.42, 3.92, 27.42], [4.08, 0.26, 27.19], [2.14, 6.01, 7.27], [3.63, 8.33, 7.01], [0.44, 9.73, 7.62], [2.8, 7.31, 7.95], [1.67, 8.29, 8.68], [3.75, 6.79, 9.21], [-0.26, 10.13, 9.62], [-0.44, 5.72, 10.33], [1.19, 8.7, 10.82], [2.34, 10.64, 11.12], [0.48, 6.63, 11.33], [2.64, 7.97, 12.47], [0.05, 9.62, 12.5], [1.92, 5.89, 12.9], [3.57, 8.97, 13.37], [2.64, 10.11, 14.08], [-0.44, 8.09, 14.55], [1.2, 6.06, 15.01], [0.28, 7.2, 15.72], [1.92, 10.28, 16.19], [3.79, 6.55, 16.59], [1.2, 8.2, 16.62], [3.34, 9.53, 17.85], [0.75, 11.19, 17.88], [2.62, 7.45, 18.28], [-0.45, 10.53, 18.76], [-0.68, 6.07, 19.46], [0.26, 9.65, 19.93], [1.9, 7.62, 20.4], [0.98, 8.77, 21.1], [3.32, 6.24, 21.58], [-0.22, 8.11, 21.98], [1.9, 9.77, 22.01], [-0.68, 11.11, 23.17], [2.2, 7.1, 23.35], [3.35, 9.02, 23.68], [0.94, 6.4, 24.09], [0.08, 7.55, 24.87], [0.97, 10.94, 25.13], [2.87, 9.32, 25.86], [1.78, 10.39, 26.44], [-0.55, 7.9, 26.96], [0.73, 9.59, 27.36], [2.77, 6.22, 27.09], [1.44, 11.61, 7.27], [2.93, 13.94, 7.01], [-0.26, 15.34, 7.62], [2.1, 12.91, 7.95], [0.97, 13.89, 8.68], [3.05, 12.39, 9.21], [-0.96, 15.74, 9.62], [-1.14, 11.32, 10.33], [0.49, 14.3, 10.82], [1.64, 16.24, 11.12], [-0.22, 12.23, 11.33], [1.94, 13.57, 12.47], [-0.65, 15.23, 12.5], [1.22, 11.5, 12.9], [2.87, 14.57, 13.37], [1.94, 15.72, 14.08], [-1.14, 13.69, 14.55], [0.5, 11.67, 15.01], [-0.42, 12.81, 15.72], [1.22, 15.89, 16.19], [3.1, 12.15, 16.59], [0.5, 13.81, 16.62], [2.64, 15.14, 17.85], [0.05, 16.79, 17.88], [1.92, 13.06, 18.28], [-1.15, 16.14, 18.76], [-1.38, 11.67, 19.46], [-0.44, 15.25, 19.93], [1.2, 13.23, 20.4], [0.28, 14.37, 21.1], [2.62, 11.84, 21.58], [-0.92, 13.72, 21.98], [1.2, 15.37, 22.01], [-1.37, 16.74, 23.2], [1.47, 12.75, 23.29], [2.68, 14.63, 23.63], [0.27, 12.03, 24.12], [-0.6, 13.16, 24.91], [0.17, 16.64, 25.27], [2.14, 14.92, 25.72], [1.11, 15.97, 26.42], [-1.37, 13.59, 26.96], [0.2, 15.02, 27.35], [2.47, 11.63, 27.21], [0.22, 7.14, 41.13], [2.58, 7.14, 39.55], [0.22, 7.15, 37.74], [2.58, 7.15, 36.07], [0.22, 7.15, 34.28], [2.62, 7.14, 32.53], [0.27, 7.09, 30.72], [2.63, 6.81, 29.24], [0.3, 11.95, 41.13], [2.65, 11.95, 39.55], [0.3, 11.95, 37.74], [2.65, 11.95, 36.07], [0.3, 11.95, 34.28], [2.65, 11.95, 32.52], [0.28, 11.98, 30.72], [2.6, 11.86, 29.37], [2.62, 9.54, 41.13], [0.26, 9.54, 39.55], [2.62, 9.55, 37.74], [0.26, 9.55, 36.07], [2.62, 9.55, 34.28], [0.29, 9.53, 32.52], [2.7, 9.47, 30.73], [0.41, 9.54, 29.42], [0.37, 16.75, 41.13], [-1.99, 16.75, 39.55], [0.37, 16.76, 37.74], [-1.99, 16.76, 36.07], [0.37, 16.76, 34.28], [-2.04, 16.77, 32.53], [2.36, 0.04, 30.72], [4.59, 0.08, 29.29], [2.69, 14.35, 41.13], [0.33, 14.35, 39.55], [2.69, 14.35, 37.74], [0.33, 14.35, 36.07], [2.69, 14.35, 34.28], [0.31, 14.37, 32.52], [2.65, 14.39, 30.76], [0.31, 14.54, 29.4], [2.54, 4.74, 41.13], [0.18, 4.74, 39.55], [2.54, 4.74, 37.74], [0.18, 4.74, 36.07], [2.54, 4.74, 34.28], [0.2, 4.75, 32.57], [2.59, 4.69, 30.82], [0.35, 4.63, 29.27], [0.15, 2.34, 41.13], [2.5, 2.34, 39.55], [0.15, 2.34, 37.74], [2.5, 2.34, 36.07], [0.15, 2.34, 34.28], [2.49, 2.33, 32.6], [0.11, 2.36, 30.79], [2.42, 2.54, 29.13]], "largest_force_eV_per_A": 0.045}, "run_times": ["structure search with the learned potential PET-MAD and D3 (188 atoms): 747 s on 16 vCPUs (AMD EPYC).", "r²SCAN+rVV10 potentials and edges of a bulk crystal in our DFT code (11 atoms): 6 s on 16 vCPUs (AMD EPYC).", "HSE06 band edges of a bulk crystal in our DFT code (11 atoms): 8 s on 16 vCPUs (AMD EPYC).", "r²SCAN+rVV10 relaxation of a slab in our DFT code, 3 runs (132 to 188 atoms): 159 to 1,020 s each on 16 vCPUs (AMD EPYC, Intel Xeon).", "r²SCAN+rVV10 single point of a slab in our DFT code, 2 runs (188 atoms): 382 to 499 s each on 60 vCPUs (Intel Xeon).", "r²SCAN+rVV10 single point of a slab in our DFT code (132 atoms): 125 s on 16 vCPUs (Intel Xeon).", "r²SCAN+rVV10 relaxation of a slab in our DFT code, 2 runs (56 atoms): 566 to 1,140 s each on 16 vCPUs (Intel Xeon).", "r²SCAN+rVV10 single point of a slab in our DFT code, 2 runs (56 atoms): 458 to 576 s each on 16 vCPUs (Intel Xeon)."]}